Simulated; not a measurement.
{"series": "Mn clusters on TiN(111), with a full layer of O in the places of the next N", "what_changes": "the number of atoms", "about": "These values are gathered from the members' own records, and the series may have further members that aren't given here. A pair of members is compared in the methods that have both. The methods disagree on it if two put it in opposite orders, each by more than any stated margin, and it's otherwise too close to tell if one is within that margin. Signs are counted likewise. A percentage is null where the mean size is within the margin. Agreement between methods doesn't show that they're right.", "quantities": [{"quantity": "heaped less flat, for the whole cluster (positive if flat is lower), in eV", "methods_and_checks": ["Slab DFT in our DFT code, on the lowest flat and heaped clusters that a search with learned potentials and DFT found. Each semilocal method relaxed those, and any hybrid's or VASP's values are single points. A positive binding is a gain. One that breaks or much stretches a bond of the slab counts as reacted, and is used only where no other was found, or where most clusters react. A cluster is heaped if an atom sits on top of others, or stands over 1.2 Å above one and clearly further from the slab, so an upright one counts. Any other is called flat, and can be tilted, puckered or even three-dimensional. Either may be a saddle. This method missed our own marks against measurements. In r²SCAN+rVV10, dimers' binding on metals had a median error of 47% (0.09 eV; always guessing the measured median gives 34%), too strong in 6 of 14, with the right sign in 10 of 11 changes over 0.1 eV. Lone atoms' binding, nearly all on metals, had a median error of 26% (0.53 eV; always guessing the measured median gives 15%), too strong in 21 of 26, with the right sign in 48 of 62 changes over 0.1 eV. Whether the flat cluster of six is the lower gave the observed wetting in 50 of 59 pairs, and wrongly said 'wets' in 9 and 'does not wet' in 0, while guessing that metals alone are wetted gets 50. No nitride, silica or passivated face was among these. The search can miss a form's lowest cluster, and the slab, its mesh or a sheet's cell can be too small. A search of twice the effort from another seed, on 25 random pairs whose surface mostly stays intact, ended over 0.1 eV lower for 8 of 129 structures and as much higher for 1 (by at most 1.2 eV, or 11% of that one's binding against free atoms). It found 6 forms that the first hadn't, and missed 3. With a denser mesh (and a metal one layer thicker) or a wider sheet, the binding per atom of 12 clusters of four against free atoms moved by at most 0.09 eV (2%). Heaped less flat moved by at most 0.11 eV (10% of its mean size), but for one case whose new search missed the lowest heap, by 2.0 eV."], "members": [{"member": "2 atoms", "r²SCAN+rVV10": 1.36, "RPBE": 0.54, "PBEsol": 1.08}, {"member": "3 atoms", "r²SCAN+rVV10": 0.8, "RPBE": 0.17, "PBEsol": 0.59}, {"member": "4 atoms", "r²SCAN+rVV10": 0.54, "RPBE": 0.0, "PBEsol": 0.34}, {"member": "5 atoms", "r²SCAN+rVV10": 0.17, "RPBE": -0.41, "PBEsol": -0.27}, {"member": "6 atoms", "note": "Its own record lists doubts.", "r²SCAN+rVV10": 0.09, "RPBE": -0.46, "PBEsol": -0.28}], "agreement": {"margin": 0.05, "all methods": {"on_each_member's_sign": {"agree": 2, "disagree": 2, "too_close_to_tell": 1}, "on_each_pair's_order": {"agree": 9, "disagree": 0, "too_close_to_tell": 1}}, "RPBE against r²SCAN+rVV10": {"on_each_member's_sign": {"agree": 2, "disagree": 2, "too_close_to_tell": 1}, "on_each_pair's_order": {"agree": 9, "disagree": 0, "too_close_to_tell": 1}, "mean_difference": -0.624, "mean_absolute_difference_as_percent_of_the_mean_size": 105.4, "mean_absolute_difference_in_changes_between_members_as_percent_of_their_mean_size": 20.2}, "PBEsol against r²SCAN+rVV10": {"on_each_member's_sign": {"agree": 3, "disagree": 2}, "on_each_pair's_order": {"agree": 9, "disagree": 0, "too_close_to_tell": 1}, "mean_difference": -0.3, "mean_absolute_difference_as_percent_of_the_mean_size": 50.7, "mean_absolute_difference_in_changes_between_members_as_percent_of_their_mean_size": 20.2}}}, {"quantity": "binding of the last atom, against a lone adatom, in eV", "methods_and_checks": ["Slab DFT in our DFT code, on the lowest flat and heaped clusters that a search with learned potentials and DFT found. Each semilocal method relaxed those, and any hybrid's or VASP's values are single points. A positive binding is a gain. One that breaks or much stretches a bond of the slab counts as reacted, and is used only where no other was found, or where most clusters react. A cluster is heaped if an atom sits on top of others, or stands over 1.2 Å above one and clearly further from the slab, so an upright one counts. Any other is called flat, and can be tilted, puckered or even three-dimensional. Either may be a saddle. This method missed our own marks against measurements. In r²SCAN+rVV10, dimers' binding on metals had a median error of 47% (0.09 eV; always guessing the measured median gives 34%), too strong in 6 of 14, with the right sign in 10 of 11 changes over 0.1 eV. Lone atoms' binding, nearly all on metals, had a median error of 26% (0.53 eV; always guessing the measured median gives 15%), too strong in 21 of 26, with the right sign in 48 of 62 changes over 0.1 eV. Whether the flat cluster of six is the lower gave the observed wetting in 50 of 59 pairs, and wrongly said 'wets' in 9 and 'does not wet' in 0, while guessing that metals alone are wetted gets 50. No nitride, silica or passivated face was among these. The search can miss a form's lowest cluster, and the slab, its mesh or a sheet's cell can be too small. A search of twice the effort from another seed, on 25 random pairs whose surface mostly stays intact, ended over 0.1 eV lower for 8 of 129 structures and as much higher for 1 (by at most 1.2 eV, or 11% of that one's binding against free atoms). It found 6 forms that the first hadn't, and missed 3. With a denser mesh (and a metal one layer thicker) or a wider sheet, the binding per atom of 12 clusters of four against free atoms moved by at most 0.09 eV (2%). Heaped less flat moved by at most 0.11 eV (10% of its mean size), but for one case whose new search missed the lowest heap, by 2.0 eV."], "members": [{"member": "2 atoms", "r²SCAN+rVV10": -0.11, "RPBE": -0.36, "PBEsol": -0.52}, {"member": "3 atoms", "r²SCAN+rVV10": 0.11, "RPBE": 0.04, "PBEsol": -0.02}, {"member": "4 atoms", "r²SCAN+rVV10": -0.08, "RPBE": -0.2, "PBEsol": -0.22}, {"member": "5 atoms", "r²SCAN+rVV10": -0.25, "RPBE": -0.03, "PBEsol": -0.29}, {"member": "6 atoms", "note": "Its own record lists doubts.", "r²SCAN+rVV10": -0.02, "RPBE": -0.06, "PBEsol": -0.07}], "agreement": {"margin": 0.05, "all methods": {"on_each_member's_sign": {"agree": 2, "disagree": 0, "too_close_to_tell": 3}, "on_each_pair's_order": {"agree": 5, "disagree": 2, "too_close_to_tell": 3}}, "RPBE against r²SCAN+rVV10": {"on_each_member's_sign": {"agree": 2, "disagree": 0, "too_close_to_tell": 3}, "on_each_pair's_order": {"agree": 6, "disagree": 2, "too_close_to_tell": 2}, "mean_difference": -0.052, "mean_absolute_difference_as_percent_of_the_mean_size": 122.8, "mean_absolute_difference_in_changes_between_members_as_percent_of_their_mean_size": 125.9}, "PBEsol against r²SCAN+rVV10": {"on_each_member's_sign": {"agree": 3, "disagree": 0, "too_close_to_tell": 2}, "on_each_pair's_order": {"agree": 7, "disagree": 1, "too_close_to_tell": 2}, "mean_difference": -0.154, "mean_absolute_difference_as_percent_of_the_mean_size": 135.1, "mean_absolute_difference_in_changes_between_members_as_percent_of_their_mean_size": 102.5}}}]}